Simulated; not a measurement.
{"formula": "Fr2Al2Sb2O7", "space_group": "P-3m1", "property": "band gap", "method": {"name": "HSE06, without phonons or spin–orbit coupling, but for the values that name the coupling", "program": "dft", "known_error": "In our tests on crystals other than halides to which it gave 4 to 6 eV, HSE06 missed 14 measured band gaps by 0.4 eV on average, nearly always too narrow, and 28 edges of absorption by as much, either way."}, "notes": ["HSE06's band edges were sought on its k-mesh, at points where the ground state's bands lie at or near their edges, and where its own levels pointed to a narrower gap. So a place that symmetry doesn't fix is usually taken from those bands, and is only rough.", "The change that spin–orbit coupling makes to the gap is from HSE06 made self-consistent with it.", "Coordinates of k are in the reciprocal axes of the conventional cell.", "The remaining notes are on the crystal's structure and ground state.", "Nearly all the compounds of Fr from which the hull is built are copies of like elements' compounds, so a missing competing phase is likelier than usual."], "structure": {"cell": {"a": 5.739, "c": 9.33}, "sites": [["Fr", "2d", "1/3", "2/3", 0.3953], ["Al", "2c", 0, 0, 0.1829], ["Sb", "2d", "1/3", "2/3", 0.8592], ["O", "1a", 0, 0, 0], ["O", "6i", 0.1668, 0.8332, 0.7473]], "relaxed_in": "r²SCAN", "starting_structure": "a guess, made by putting other elements into another crystal's structure, with its cell estimated from like compounds, by learned potentials and a fit to DFT's volumes"}, "values": {"band_gap_eV": 4.76, "gap_type": "indirect", "valence_top_at": "near k = (0.22, 0.22, 0.44)", "conduction_bottom_at": "K", "least_direct_gap_eV": 4.84, "least_direct_gap_at": "K", "band_gap_with_spin_orbit_eV": 4.75, "least_direct_gap_with_spin_orbit_eV": 4.81}, "ground_state": {"method": "r²SCAN", "program": "dft", "energy_above_hull_meV_per_atom": 0, "band_gap_eV": 4.06, "band_gap_with_spin_orbit_eV": 4.04, "magnetic_order": "none"}, "run_times": {"this_property": ["HSE06 single point with band energies, 2 runs (13 atoms): 9 s (18 k-points, bands at 1 k-point) and 15 s (36 k-points, bands at 5 k-points) on 16 vCPUs.", "HSE06+SOC single point with band energies (13 atoms, 18 k-points, bands at 1 k-point): 2.2 min on 32 vCPUs (AMD EPYC).", "Together these used 77 vCPU-minutes."]}}